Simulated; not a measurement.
{"material": "amorphous Si₅₈Mg₄₂ oxide", "family": "silicate, aluminate and oxynitride glasses", "design": {"Al": 0, "Mg": 42, "Sr": 0, "La": 0, "Y": 0, "Sc": 0, "Ta": 0, "Ti": 0, "nitrogen": 0}, "nominal_atomic_percent": {"Si": 22.48, "Mg": 16.28, "O": 61.24}, "method": "One small cell of this glass, which a learned potential quenched from the melt. r²SCAN in the DFT code relaxed the atoms without spin, in a cell whose volume the potential had set, and HSE06 was run on the result. A gap lies between a cell's highest filled and lowest empty levels at Γ, so tail and defect states count. The formation energy is from the elements' crystals and O₂ and N₂ molecules, with no correction. The quench is many orders of magnitude faster than any real melt's, and the glass has no hydrogen or pores, so a deposited film may be denser or lighter. This composition may crystallise or unmix when it is really melted.", "check_against_measurements": "None of these values has been checked against measurements.", "atoms_in_the_cell": {"Mg": 13, "O": 49, "Si": 18}, "shows_crystalline_order": false, "formation_energy_ev_per_atom": -2.94, "r2scan_gap_ev": 4.619, "hse06_gap_ev": 5.711, "relaxation": {"converged": true, "steps": 5, "energy_change_ev": -0.07, "largest_force_left_ev_per_angstrom": 0.021}, "structure_from_the_learned_potential": {"cubic_cell_side_angstrom": 10.179, "positions_angstrom": {"Mg": [[1.628, 2.771, 5.215], [4.108, 2.957, 3.879], [9.344, 9.2, 2.867], [6.054, 2.096, 8.702], [1.22, 7.324, 5.772], [8.261, 7.839, 6.01], [7.143, 1.583, 3.662], [5.853, 3.31, 1.625], [6.087, 9.313, 7.624], [3.711, 2.144, 6.982], [3.564, 7.516, 3.97], [3.03, 7.093, 8.809], [1.107, 7.467, 1.58]], "O": [[6.059, 3.023, 4.528], [2.318, 8.779, 4.852], [4.009, 5.349, 7.935], [0.755, 4.571, 8.579], [1.768, 2.388, 7.339], [1.424, 1.771, 0.908], [4.421, 9.965, 0.747], [6.899, 7.282, 3.016], [9.411, 7.32, 2.239], [9.123, 6.315, 8.957], [7.467, 7.97, 7.852], [7.456, 9.842, 3.002], [9.518, 6.34, 5.67], [7.381, 0.687, 8.397], [9.014, 4.424, 3.902], [0.166, 3.858, 6.092], [4.218, 5.89, 0.181], [7.791, 4.345, 6.218], [9.778, 0.373, 9.667], [3.403, 1.207, 5.233], [7.672, 2.778, 2.185], [0.94, 0.846, 4.833], [4.536, 4.488, 2.481], [2.382, 4.249, 1.041], [3.326, 3.805, 5.706], [0.655, 9.441, 1.584], [7.448, 7.489, 0.399], [5.464, 5.299, 5.76], [10.128, 3.723, 1.714], [2.05, 2.975, 3.296], [9.647, 0.103, 7.059], [2.827, 6.627, 2.359], [2.852, 0.207, 2.899], [6.56, 8.662, 5.323], [9.366, 2.489, 8.195], [5.129, 1.563, 2.566], [7.881, 5.224, 1.65], [3.079, 6.431, 5.564], [9.547, 8.964, 4.863], [4.316, 8.601, 8.618], [5.61, 3.02, 7.099], [6.481, 5.771, 8.864], [5.433, 3.593, 9.85], [2.187, 9.935, 9.6], [4.949, 9.022, 3.2], [8.582, 1.369, 4.936], [1.423, 6.688, 10.064], [1.307, 7.024, 7.655], [4.433, 0.962, 8.488]], "Si": [[3.475, 5.329, 1.588], [7.938, 6.841, 1.822], [0.502, 3.292, 7.657], [8.697, 3.991, 2.373], [4.369, 0.159, 2.314], [5.089, 5.053, 9.218], [6.272, 3.857, 5.876], [1.465, 3.136, 1.801], [6.52, 8.728, 3.707], [3.811, 9.942, 9.404], [2.424, 0.158, 4.491], [0.962, 0.304, 0.385], [9.134, 4.795, 5.453], [3.904, 5.233, 6.226], [0.547, 6.172, 8.807], [8.995, 0.898, 8.342], [7.627, 6.913, 9.05], [9.645, 0.319, 5.432]]}}, "structure_relaxed_by_dft": {"cubic_cell_side_angstrom": 10.179, "positions_angstrom": {"Mg": [[1.642, 2.776, 5.219], [4.112, 2.978, 3.889], [9.333, 9.223, 2.843], [6.093, 2.125, 8.706], [1.202, 7.342, 5.776], [8.224, 7.839, 5.986], [7.146, 1.594, 3.673], [5.854, 3.328, 1.651], [6.079, 9.357, 7.766], [3.714, 2.135, 6.984], [3.588, 7.525, 3.972], [3.017, 7.056, 8.837], [1.084, 7.45, 1.572]], "O": [[6.059, 3.03, 4.535], [2.308, 8.773, 4.832], [3.995, 5.328, 7.944], [0.785, 4.552, 8.587], [1.759, 2.358, 7.333], [1.434, 1.772, 0.929], [4.421, 10.014, 0.749], [6.879, 7.29, 2.976], [9.4, 7.33, 2.24], [9.118, 6.296, 8.896], [7.437, 7.97, 7.847], [7.452, 9.864, 2.981], [9.503, 6.34, 5.657], [7.399, 0.695, 8.417], [9.005, 4.395, 3.905], [0.176, 3.864, 6.093], [4.219, 5.898, 0.188], [7.795, 4.335, 6.229], [9.794, 0.394, 9.666], [3.414, 1.199, 5.236], [7.672, 2.764, 2.172], [0.936, 0.848, 4.842], [4.539, 4.513, 2.497], [2.39, 4.25, 1.043], [3.337, 3.807, 5.714], [0.665, 9.435, 1.565], [7.467, 7.47, 0.372], [5.472, 5.298, 5.771], [10.132, 3.734, 1.714], [2.058, 2.993, 3.3], [9.637, 0.091, 7.057], [2.819, 6.631, 2.362], [2.843, 0.225, 2.906], [6.554, 8.646, 5.27], [9.36, 2.488, 8.172], [5.112, 1.589, 2.58], [7.881, 5.217, 1.655], [3.101, 6.441, 5.562], [9.536, 8.963, 4.855], [4.307, 8.571, 8.675], [5.612, 3.019, 7.105], [6.471, 5.753, 8.852], [5.42, 3.587, 9.865], [2.196, 9.953, 9.586], [4.938, 9.044, 3.196], [8.574, 1.357, 4.945], [1.397, 6.679, 10.059], [1.324, 6.995, 7.647], [4.503, 0.903, 8.464]], "Si": [[3.475, 5.331, 1.596], [7.934, 6.834, 1.808], [0.505, 3.282, 7.653], [8.694, 3.983, 2.374], [4.354, 0.19, 2.321], [5.077, 5.044, 9.228], [6.278, 3.858, 5.887], [1.467, 3.148, 1.806], [6.522, 8.741, 3.664], [3.813, 9.936, 9.411], [2.416, 0.164, 4.498], [0.976, 0.314, 0.381], [9.135, 4.785, 5.458], [3.914, 5.232, 6.227], [0.546, 6.152, 8.791], [9.015, 0.895, 8.336], [7.624, 6.892, 9.028], [9.636, 0.311, 5.432]]}}, "run_times": ["a learned potential's quench at 7 K/ps in LAMMPS, 4 melts to a run, 4 runs (400 atoms): 4,034 to 4,148 s each on 4 vCPUs (AMD EPYC).", "a learned potential's quench of 6 small cells in LAMMPS (80 atoms): 253 s on 4 vCPUs (AMD EPYC).", "r²SCAN relaxation, 6 runs (80 atoms): 16 to 46 s each on 16 vCPUs (AMD EPYC, Intel Xeon).", "r²SCAN single point, 6 runs (80 atoms): 5 to 14 s each on 16 vCPUs (AMD EPYC, Intel Xeon).", "HSE06 single point, 6 runs (80 atoms): 12 to 32 s each on 16 vCPUs (AMD EPYC, Intel Xeon)."]}